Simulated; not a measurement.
{"formula": "LaPd7P2", "space_group": "I4/mmm", "property": "plasma frequency and Fermi velocity", "method": {"name": "r²SCAN", "program": "The DFT code and BoltzTraP2 26.3.1", "known_error": "In our tests on 28 metals, its plasma frequencies missed the measured ones by 13% in the median and were mostly too high, most of all in the magnets Fe and FeSn, at 1.7 and 2.6 times the measured."}, "notes": ["BoltzTraP2 interpolated the bands from 157 irreducible k-points. The sums over the Fermi surface are at 300 K, without spin–orbit coupling. The plasma frequency is Drude's, unscreened. All electrons are taken to have one mean free path λ, which isn't calculated. Correlations that make electrons heavier are left out."], "structure": {"cell": {"a": 4.073, "c": 20.073}, "sites": [["La", "2a", 0, 0, 0], ["Pd", "2b", 0, 0, 0.5], ["Pd", "4d", 0, 0.5, 0.25], ["Pd", "8g", 0, 0.5, 0.1119], ["P", "4e", 0, 0, 0.3226]], "relaxed_in": "r²SCAN", "starting_structure": "a guess, made by putting other elements into a known structure and scaling its cell"}, "values": {"plasma_frequency_eV": 3.75, "rms_fermi_velocity_1e5_m_per_s": 4.43, "resistivity_times_mean_free_path_1e-16_ohm_m2": 17.2, "lowest_plasma_frequency_eV": 3.08, "highest_plasma_frequency_eV": 4.04, "resistivity_times_mean_free_path_along_best_axis_1e-16_ohm_m2": 14.2, "resistivity_times_mean_free_path_along_worst_axis_1e-16_ohm_m2": 29.8}, "ground_state": {"method": "r²SCAN", "program": "dft", "energy_above_hull_meV_per_atom": 123, "magnetic_order": "none"}, "notes_on_the_results": {"notes": ["The plasma frequency is 4.04 eV in the ab plane and 3.08 along c, with a root mean square of 3.75. On their own k-mesh, these sums have 0.46 states per eV and atom at the Fermi level.", "The resistivity times λ is 14.2 × 10⁻¹⁶ Ω m² in the ab plane and 29.8 along c, with a harmonic mean of 17.2."]}, "run_times": {"this_property": ["r²SCAN single point with band energies (10 atoms, 256 k-points, bands at 60 k-points): 20 s on 4 vCPUs (AMD EPYC).", "r²SCAN single point with band energies, 2 runs (10 atoms, 256 k-points): 9 s (bands at 157 k-points) and 19 s (bands at 320 k-points) on 16 vCPUs (AMD EPYC).", "BoltzTraP2, band interpolation and Boltzmann transport, 2 runs (10 atoms, 5 bands): 5 s (60 irreducible k-points) and 5 s (157 irreducible k-points) on 4 vCPUs (AMD EPYC).", "Together these used 9.5 vCPU-minutes."]}}